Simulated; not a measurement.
{"material": "amorphous Si₈₅Al₁₅ oxide", "family": "silicate, aluminate and oxynitride glasses", "design": {"Al": 15, "Mg": 0, "Sr": 0, "La": 0, "Y": 0, "Sc": 0, "Ta": 0, "Ti": 0, "nitrogen": 0}, "nominal_atomic_percent": {"Si": 29.06, "Al": 5.13, "O": 65.81}, "method": "One small cell of this glass, which a learned potential quenched from the melt. r²SCAN in the DFT code relaxed the atoms without spin, in a cell whose volume the potential had set, and HSE06 was run on the result. A gap lies between a cell's highest filled and lowest empty levels at Γ, so tail and defect states count. The formation energy is from the elements' crystals and O₂ and N₂ molecules, with no correction. The quench is many orders of magnitude faster than any real melt's, and the glass has no hydrogen or pores, so a deposited film may be denser or lighter. This composition may crystallise or unmix when it is really melted.", "check_against_measurements": "None of these values has been checked against measurements.", "atoms_in_the_cell": {"Al": 4, "O": 52, "Si": 23}, "shows_crystalline_order": false, "formation_energy_ev_per_atom": -2.95, "r2scan_gap_ev": 5.585, "hse06_gap_ev": 6.7, "relaxation": {"converged": true, "steps": 4, "energy_change_ev": -0.06, "largest_force_left_ev_per_angstrom": 0.053}, "structure_from_the_learned_potential": {"cubic_cell_side_angstrom": 10.547, "positions_angstrom": {"Al": [[2.43, 0.476, 8.532], [3.001, 0.201, 3.388], [8.233, 7.834, 0.84], [0.462, 1.059, 10.134]], "O": [[1.458, 1.43, 3.781], [10.106, 0.264, 0.78], [4.928, 1.058, 10.266], [0.385, 0.166, 5.828], [0.041, 8.522, 7.274], [9.819, 10.462, 3.413], [0.075, 5.913, 7.999], [3.546, 1.101, 2.028], [0.596, 0.24, 8.484], [5.513, 3.32, 9.004], [0.066, 2.708, 9.84], [3.192, 3.287, 3.501], [4.06, 10.459, 4.723], [6.59, 0.982, 8.251], [1.211, 6.966, 3.566], [0.819, 4.224, 3.665], [0.649, 5.159, 0.278], [6.522, 6.243, 2.924], [2.865, 1.918, 7.823], [6.724, 3.679, 2.152], [3.315, 9.664, 8.205], [7.497, 2.014, 6.013], [4.804, 7.681, 8.984], [1.166, 2.879, 1.578], [3.822, 3.502, 6.144], [0.131, 5.767, 5.534], [4.555, 8.314, 6.356], [9.707, 2.261, 4.686], [7.158, 7.17, 10.226], [9.719, 7.095, 1.166], [3.23, 4.454, 8.589], [7.324, 2.274, 10.47], [1.276, 3.792, 6.915], [3.68, 3.224, 0.363], [2.33, 9.251, 2.909], [7.845, 4.21, 4.432], [2.416, 7.301, 7.683], [9.17, 3.705, 1.249], [1.945, 7.248, 1.176], [8.141, 1.413, 2.193], [8.736, 10.493, 7.226], [5.304, 7.841, 1.199], [2.764, 5.445, 4.941], [3.803, 6.981, 3.035], [5.283, 4.536, 4.293], [0.641, 7.679, 9.661], [6.418, 10.141, 5.949], [5.696, 8.538, 3.928], [9.202, 3.932, 6.683], [4.948, 5.531, 10.395], [2.283, 0.937, 10.27], [8.114, 9.339, 1.629]], "Si": [[0.015, 4.806, 6.837], [9.036, 0.061, 1.963], [3.607, 1.591, 0.526], [5.142, 9.383, 5.243], [10.3, 10.107, 7.206], [6.107, 1.885, 9.484], [5.539, 7.059, 10.299], [10.534, 0.904, 4.447], [1.244, 5.617, 4.405], [1.67, 2.982, 3.09], [7.288, 0.626, 6.836], [3.788, 4.209, 4.716], [0.835, 7.352, 8.103], [2.788, 3.433, 7.388], [0.571, 6.775, 0.463], [0.106, 3.678, 0.566], [3.792, 8.206, 7.805], [4.339, 4.176, 9.748], [5.35, 7.416, 2.791], [2.362, 7.683, 2.667], [6.628, 4.674, 3.439], [7.838, 2.777, 1.374], [8.531, 3.121, 5.435]]}}, "structure_relaxed_by_dft": {"cubic_cell_side_angstrom": 10.547, "positions_angstrom": {"Al": [[2.439, 0.483, 8.523], [3.02, 0.202, 3.382], [8.229, 7.83, 0.851], [0.45, 1.065, 10.128]], "O": [[1.449, 1.429, 3.79], [10.061, 0.266, 0.745], [4.91, 1.057, 10.252], [0.377, 0.139, 5.808], [0.064, 8.526, 7.29], [9.827, 10.448, 3.387], [0.088, 5.904, 8.011], [3.544, 1.108, 2.015], [0.592, 0.269, 8.459], [5.511, 3.327, 9.032], [0.101, 2.725, 9.815], [3.181, 3.264, 3.517], [4.055, 10.455, 4.734], [6.59, 0.991, 8.253], [1.202, 6.993, 3.587], [0.819, 4.258, 3.626], [0.664, 5.157, 0.292], [6.509, 6.236, 2.934], [2.874, 1.942, 7.849], [6.736, 3.694, 2.13], [3.303, 9.66, 8.189], [7.506, 2.024, 6.026], [4.789, 7.684, 9.003], [1.135, 2.841, 1.581], [3.849, 3.49, 6.153], [0.147, 5.779, 5.543], [4.567, 8.311, 6.362], [9.696, 2.25, 4.683], [7.145, 7.159, 10.246], [9.734, 7.122, 1.149], [3.244, 4.49, 8.575], [7.322, 2.234, 10.484], [1.299, 3.81, 6.895], [3.643, 3.219, 0.328], [2.327, 9.266, 2.892], [7.848, 4.198, 4.425], [2.428, 7.283, 7.655], [9.17, 3.692, 1.22], [1.96, 7.234, 1.197], [8.148, 1.422, 2.215], [8.736, 10.491, 7.22], [5.291, 7.835, 1.228], [2.767, 5.423, 4.932], [3.79, 6.997, 3.075], [5.282, 4.505, 4.279], [0.689, 7.671, 9.66], [6.41, 10.157, 5.96], [5.695, 8.545, 3.932], [9.226, 3.936, 6.674], [4.933, 5.535, 10.42], [2.269, 0.908, 10.269], [8.084, 9.338, 1.634]], "Si": [[0.034, 4.81, 6.832], [9.019, 0.062, 1.956], [3.591, 1.589, 0.51], [5.144, 9.383, 5.251], [10.302, 10.105, 7.198], [6.095, 1.888, 9.491], [5.524, 7.063, 10.321], [10.523, 0.891, 4.437], [1.251, 5.63, 4.405], [1.656, 2.986, 3.093], [7.289, 0.633, 6.843], [3.789, 4.189, 4.718], [0.858, 7.342, 8.099], [2.805, 3.449, 7.393], [0.593, 6.777, 0.466], [0.107, 3.674, 0.556], [3.795, 8.204, 7.803], [4.33, 4.192, 9.747], [5.333, 7.414, 2.817], [2.358, 7.694, 2.689], [6.63, 4.663, 3.432], [7.842, 2.768, 1.37], [8.537, 3.125, 5.44]]}}, "run_times": ["a learned potential's quench at 7 K/ps in LAMMPS, 4 melts to a run, 4 runs (398 to 400 atoms): 3,252 to 4,182 s each on 4 vCPUs (AMD EPYC).", "a learned potential's quench of 6 small cells in LAMMPS (79 atoms): 290 s on 4 vCPUs (AMD EPYC).", "r²SCAN relaxation, 6 runs (79 atoms): 15 to 55 s each on 16 vCPUs (AMD EPYC, Intel Xeon).", "r²SCAN single point, 6 runs (79 atoms): 5 to 8 s each on 16 vCPUs (AMD EPYC).", "HSE06 single point, 6 runs (79 atoms): 11 to 18 s each on 16 vCPUs (AMD EPYC)."]}